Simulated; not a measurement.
{"formula": "TlCaP3O9", "space_group": "P-6c2", "property": "elastic stiffness", "method": {"name": "r²SCAN, from the stresses under strains of about 1% with the atoms relaxed, at 0 K", "program": "dft", "known_error": "In our tests of r²SCAN on semiconductors and insulators without moments, the bulk modulus was typically 6% from the measured one (167 crystals), and the shear modulus 4%, mostly too high (57)."}, "notes": ["The constants are the independent ones, in Voigt's notation, with x along a and y in the plane of a and b.", "The first three moduli are a polycrystal's, as Hill's means of Reuss's and Voigt's bounds, and they give the sound speeds and the Debye temperature. The hydrostatic bulk modulus is a single crystal's, in the limit of zero pressure. The minimum conductivity is Cahill's estimate of what vibrations alone would carry in the same solid fully disordered, at high temperature, and isn't the crystal's.", "An elastically stable crystal can still have unstable vibrations.", "The values leave out spin–orbit coupling.", "The remaining notes are on the crystal's structure and ground state.", "The gap in r²SCAN is typically 20 to 30% too narrow, by our tests.", "With spin–orbit coupling a gap in r²SCAN is usually too narrow, so it needn't be nearer the real one than the gap without."], "values": {"bulk_modulus_GPa": 50.7, "shear_modulus_GPa": 19.5, "young_modulus_GPa": 51.8, "poisson_ratio": 0.33, "elastically_stable": true, "elastic_constants_GPa": {"C11": 75.5, "C12": 34.7, "C13": 39.9, "C33": 76.9, "C44": 19.7}, "density_g_per_cm3": 3.69, "hydrostatic_bulk_modulus_GPa": 50.6, "bulk_modulus_bounds_GPa": [50.6, 50.8], "shear_modulus_bounds_GPa": [19.4, 19.5], "universal_anisotropy_index": 0.03, "bulk_over_shear_modulus": 2.6, "young_moduli_along_x_y_z_GPa": [51.2, 51.2, 48.0], "linear_compressibilities_along_x_y_z_per_TPa": [6.99, 6.99, 5.75], "longitudinal_sound_speed_km_per_s": 4.56, "transverse_sound_speed_km_per_s": 2.3, "mean_sound_speed_km_per_s": 2.58, "debye_temperature_K": 308, "minimum_lattice_thermal_conductivity_W_per_m_K": 0.82}, "structure": {"cell": {"a": 6.905, "c": 10.494}, "sites": [["Tl", "2a", 0, 0, 0], ["Ca", "2c", "1/3", "2/3", 0], ["P", "6k", 0.4437, 0.0642, 0.25], ["O", "6k", 0.4402, 0.2945, 0.25], ["O", "12l", 0.0542, 0.3971, 0.1283]], "relaxed_in": "r²SCAN", "starting_structure": "a guess, made by putting other elements into another crystal's structure, and relaxing or resizing it with learned potentials"}, "ground_state": {"method": "r²SCAN", "program": "dft", "energy_above_hull_meV_per_atom": 0, "magnetic_order": "none"}, "run_times": {"this_property": ["r²SCAN relaxation in a fixed cell for the elastic constants, 5 runs (28 atoms, 75 k-points): from 9 s (1 step) to 67 s (8 steps) on 16 vCPUs (Intel Xeon), summing to 2.8 min."]}}